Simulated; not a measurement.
{"formula": "Rb2Pb2Ti2O7", "space_group": "P-3m1", "property": "band gap", "method": {"name": "HSE06, without phonons or spin–orbit coupling, but for the values that name the coupling", "program": "dft"}, "notes": ["The change that spin–orbit coupling makes to the gap is from HSE06 made self-consistent with it."], "structure": {"cell": {"a": 6.017, "c": 8.226}, "sites": [["Rb", "2d", "1/3", "2/3", 0.413], ["Pb", "2d", "1/3", "2/3", 0.8672], ["Ti", "2c", 0, 0, 0.2243], ["O", "1a", 0, 0, 0], ["O", "6i", 0.1648, 0.8352, 0.7072]], "relaxed_in": "r²SCAN", "starting_structure": "a guess, made by putting other elements into another crystal's structure, and relaxing or resizing it with learned potentials"}, "values": {"band_gap_eV": 4.23, "gap_type": "indirect", "valence_top_at": "Γ", "conduction_bottom_at": "K", "least_direct_gap_eV": 4.58, "least_direct_gap_at": "Γ", "band_gap_with_spin_orbit_eV": 4.15, "least_direct_gap_with_spin_orbit_eV": 4.24}, "ground_state": {"method": "r²SCAN", "program": "dft", "energy_above_hull_meV_per_atom": 0, "band_gap_eV": 3.68, "band_gap_with_spin_orbit_eV": 3.56, "magnetic_order": "none"}, "notes_on_the_results": {"on_the_method": {"known_error": "In our tests on 35 oxides of early transition metals to which it gave over 4 eV, HSE06's gap was always wider than the measured one, mostly an edge of absorption, by 1.0 eV on average."}}, "run_times": {"this_property": ["HSE06 single point with band energies (13 atoms, 18 k-points, bands at 3 k-points): 13 s on 16 vCPUs (Intel Xeon).", "HSE06 single point (13 atoms, 18 k-points): 9 s on 16 vCPUs (AMD EPYC).", "HSE06+SOC single point (13 atoms, 18 k-points): 32 s on 16 vCPUs (AMD EPYC).", "Together these used 14 vCPU-minutes."]}}